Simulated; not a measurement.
{"series": "Thermal ALD on NiSi(010) from Ni(CO)4", "what_changes": "the co-reactant", "about": "These values are gathered from the members' own records, and the series may have further members that aren't given here. A pair of members is compared in the methods that have both. The methods disagree on it if two put it in opposite orders, each by more than any stated margin, and it's otherwise too close to tell if one is within that margin. Signs are counted likewise. A percentage is null where the mean size is within the margin. Agreement between methods doesn't show that they're right.", "quantities": [{"quantity": "the lowest temperature at which the film grows, limited or not, in K", "methods_and_checks": ["Our own mean-field simulations of thermal ALD on one face of the film, every 25 °C from 50 to 650 °C, with rate constants from plane-wave DFT: rev-vdW-DF2's structures and vibrations, and each functional's single points. Doses are 10 Pa of the precursor for 2 s and 100 Pa of each co-reactant for 10 s. optB88-vdW is close kin to rev-vdW-DF2, and RPBE has no dispersion, which can give a molecule a false barrier to landing. The model has only the film's own surface and buries free carbon only where a quantity says so, so it can miss the decomposition that ends a real window. It assumes that by-products never return, so that an uphill cycle can run, that a dose of Si or B limits itself, and that just one layer of a compound film can react in a cycle, and mixes freely. It also assumes that H and a co-reactant's own species don't crowd the precursor's, though in DFT's layers they do. Many windows rest on that, so a note gives rev-vdW-DF2's value with shared crowding where it differs. Each cycle has its own list of steps, whose choice can change a carbon-bearing precursor's growth hundreds of times, and decide whether there is any. A full layer can jam, since a step's products need their whole size in it, which can give a false lack of growth. Growth can be very sensitive to those sizes: making one residue 7% smaller cut one cycle's a hundredfold, and giving fragments that differ only in H their own sizes, in place of one, moved some onsets by over 200 K, in several functionals alike. Growth counts as the film's where it's near its composition, the precursor doesn't go on depositing with its residues, and no one foreign solid stays favoured, with over one atom a nm² of its foreign elements on the face, through all the doses (in unlimited growth, the precursor's) of the last cycle, or of most of the last ones where they swing. One usually is after some dose, so a real film may be impure. Growth doesn't count as self-limited where a longer dose of the precursor, or of a co-reactant with Al or Zn, was found to raise the deposit steeply, to several layers. All four functionals put every checked deposition from a halide, a carbonyl or RuO4 too far uphill, by about half of its enthalpy's mean size, so a lack of growth, or etching, may be false even where they agree. This model missed our pass mark against published processes (70% of each outcome right, and temperatures within 50 K, better than guessing their median and 75% in order). So did an earlier version, whose cases guided its changes. It ran at its own doses, on flat faces, and is fitted to no case, but wasn't built blind to any. Growth counted, self-limited or not, at any temperature that the paper tried, unless one foreign solid stayed favoured. The figures are rev-vdW-DF2's. Its new cases are too few for a pass. Of 6 processes that grew the metal, it grew it in 3, but all of those are just old cases with one more dose. In 6 that grew an oxide or a nitride, it grew no metal, but nothing else either. For 7 precursors, its temperatures of decomposition were a mean 219 K from the published ones (42% of the absolute temperature; +162 K with its sign), or 120 K (23%; +40 K) if their carbon can become graphite, against 85 K for guessing their median. Many of the published ones are only upper bounds, and one is disputed. On the old cases, which are no test of the changes, it grew the metal in 19 of the 24 that did (RPBE in 4, and rev-vdW-DF2 in 2 if every adsorbate crowds every other), and wrongly in 3 of the 11 that didn't. It was off by 78 K (16%; +58 K) in 18 lowest reported temperatures of growth, against 47 K for guessing, and by 267 K (50%; +255 K) in 8 of decomposition, or 126 K (24%; +37 K) with graphite, against 86 K. Temperatures outside 50 to 650 °C count as those ends, and without graphite 9 of the 15 precursors didn't decompose below 650 °C. Most of the processes that grew the metal burn the ligands of Ru, Rh or Ir, and none confirms the model's growth from a chloride, or of a silicide or an aluminide. The model also missed our pass mark on published processes for Co, Cu, Ni, Pt, W and four nitrides, with no silicide or aluminide among them. They were listed beforehand, but the model was then changed after runs on closely related cycles, and a few weren't calculated. In rev-vdW-DF2 it grew the metal in 13 of 15 that did (7 if every adsorbate crowds every other, and 4 in RPBE), though two of those were only a Cu precursor's own decomposition. The count stayed at 13 until more of nitrogen's steps were added, which made it 14, but that came after these results had been seen, so the gain is no test. It grew the metal in just 2 of 12 more that had been set aside as poorer tests. It grew a conducting nitride in 2 of 10 that did, and only from 450 °C. Of 28 that gave an oxide, another nitride or nothing, it wrongly grew the conductor in 11 (4 with that crowding), and nothing in 14. With O₂ or O₃ as the only co-reactant, all 12 processes of Co, Cu, Ni and W really gave oxides, but it gave the metal in 7. It was off by a mean 122 K (23% of the absolute temperature; +89 K with its sign) in 11 lowest reported temperatures of growth, most of all on the nitrides, against 79 K for guessing their median. In 11 temperatures of decomposition, many only bounds and none on Cu or Ni, it was off by 264 K (51%; +264 K), or 135 K (26%; +84 K) with graphite, against 66 K. Those figures count as 650 °C the 2 that didn't grow below that, and the 7 that didn't decompose (1 with graphite)."], "members": [{"member": "Si2Cl6 and then H2", "note": "None up to 923 K in rev-vdW-DF2, r²SCAN+rVV10, optB88-vdW and RPBE. Any metal from the precursor by itself grows at this compound face's rates, though it would soon cover the face, so such growth may be false. The precursor's carbon has no sink in the model's main runs, so any that stays shuts the face, and limits the growth by assumption. A lack of deposition by the precursor alone, or a window's upper end, is therefore no sign that it's stable. In the other limit, if its carbon can also become graphite with no barrier, which may be too easy, the precursor alone first goes on depositing at 50 °C in rev-vdW-DF2. Only bare C atoms and chains become graphite, so any other fragments can jam the face, and delay that by over 100 K. At 325 °C in RPBE, where no growth is given, Ni starts to deposit within 200 more cycles, though perhaps not as the pure film. A functional was run so long at one temperature at most, so growth may start late at others too. Near or below the simulated amounts of Ni*, DFT's layers rebuild the face or react, so their saturation is unsure, and a real face may go on reacting."}, {"member": "Si2H6", "note": "None up to 923 K in rev-vdW-DF2, r²SCAN+rVV10, optB88-vdW and RPBE. How much of it would form wasn't calculated. Any metal from the precursor by itself grows at this compound face's rates, though it would soon cover the face, so such growth may be false. The precursor's carbon has no sink in the model's main runs, so any that stays shuts the face, and limits the growth by assumption. A lack of deposition by the precursor alone, or a window's upper end, is therefore no sign that it's stable. In the other limit, if its carbon can also become graphite with no barrier, which may be too easy, the precursor alone first goes on depositing at 50 °C in rev-vdW-DF2. Only bare C atoms and chains become graphite, so any other fragments can jam the face, and delay that by over 100 K. In rev-vdW-DF2 at 50 to 175 °C a dose converts or removes nearly all of the main solid in the one layer within reach, so with a deeper reach it might go on. Near or below the simulated amounts of Ni* and O*, DFT's layers rebuild the face or react, so their saturation is unsure, and a real face may go on reacting."}, {"member": "Si3H8", "note": "None up to 923 K in rev-vdW-DF2, r²SCAN+rVV10 and optB88-vdW. How much of it would form wasn't calculated. At 275 to 350 °C in RPBE the deposit's ratio of Si to Ni is over an eighth off 1, so some or all of it is another silicide or the metal, though it counts as NiSi. Any metal from the precursor by itself grows at this compound face's rates, though it would soon cover the face, so such growth may be false. The precursor's carbon has no sink in the model's main runs, so any that stays shuts the face, and limits the growth by assumption. A lack of deposition by the precursor alone, or a window's upper end, is therefore no sign that it's stable. In the other limit, if its carbon can also become graphite with no barrier, which may be too easy, the precursor alone first goes on depositing at 50 °C in rev-vdW-DF2. Only bare C atoms and chains become graphite, so any other fragments can jam the face, and delay that by over 100 K. In rev-vdW-DF2 at 50 to 175 °C a dose converts or removes nearly all of the main solid in the one layer within reach, so with a deeper reach it might go on. Near or below the simulated amounts of Ni* and O*, DFT's layers rebuild the face or react, so their saturation is unsure, and a real face may go on reacting.", "RPBE": 548.0}, {"member": "SiCl4 and then H2", "note": "None up to 923 K in rev-vdW-DF2, r²SCAN+rVV10, optB88-vdW and RPBE. Any metal from the precursor by itself grows at this compound face's rates, though it would soon cover the face, so such growth may be false. The precursor's carbon has no sink in the model's main runs, so any that stays shuts the face, and limits the growth by assumption. A lack of deposition by the precursor alone, or a window's upper end, is therefore no sign that it's stable. In the other limit, if its carbon can also become graphite with no barrier, which may be too easy, the precursor alone first goes on depositing at 50 °C in rev-vdW-DF2. Only bare C atoms and chains become graphite, so any other fragments can jam the face, and delay that by over 100 K. At 325 °C in RPBE, where no growth is given, Ni starts to deposit within 200 more cycles, though perhaps not as the pure film. A functional was run so long at one temperature at most, so growth may start late at others too. Near or below the simulated amounts of Ni*, DFT's layers rebuild the face or react, so their saturation is unsure, and a real face may go on reacting."}, {"member": "SiH2Cl2", "note": "None up to 923 K in rev-vdW-DF2, r²SCAN+rVV10 and optB88-vdW. With shared crowding, 623 K. The cycles already deposit from 398 K in r²SCAN+rVV10 (solid C), and only the favouring of that solid keeps this from counting. How much of it would form wasn't calculated. At 325 and 450 to 525 °C in RPBE the deposit's ratio of Si to Ni is over an eighth off 1, so some or all of it is another silicide or the metal, though it counts as NiSi. Any metal from the precursor by itself grows at this compound face's rates, though it would soon cover the face, so such growth may be false. The precursor's carbon has no sink in the model's main runs, so any that stays shuts the face, and limits the growth by assumption. A lack of deposition by the precursor alone, or a window's upper end, is therefore no sign that it's stable. In the other limit, if its carbon can also become graphite with no barrier, which may be too easy, the precursor alone first goes on depositing at 50 °C in rev-vdW-DF2. Only bare C atoms and chains become graphite, so any other fragments can jam the face, and delay that by over 100 K. NiCl2 leaves as fast as its vapour pressure in the model allows at 325 to 500 °C in r²SCAN+rVV10. That rate is an upper bound, and the pressure can be several powers of ten off, so any etching, onset or end of growth there is unsure. Near or below the simulated amounts of Ni*, DFT's layers rebuild the face or react, so their saturation is unsure, and a real face may go on reacting.", "RPBE": 598.0}, {"member": "SiH2I2", "note": "None up to 923 K in rev-vdW-DF2, r²SCAN+rVV10 and optB88-vdW. At 425 °C in RPBE the deposit's ratio of Si to Ni is over an eighth off 1, so some or all of it is another silicide or the metal, though it counts as NiSi. Any metal from the precursor by itself grows at this compound face's rates, though it would soon cover the face, so such growth may be false. The precursor's carbon has no sink in the model's main runs, so any that stays shuts the face, and limits the growth by assumption. A lack of deposition by the precursor alone, or a window's upper end, is therefore no sign that it's stable. In the other limit, if its carbon can also become graphite with no barrier, which may be too easy, the precursor alone first goes on depositing at 50 °C in rev-vdW-DF2. Only bare C atoms and chains become graphite, so any other fragments can jam the face, and delay that by over 100 K. Near or below the simulated amounts of Ni*, DFT's layers rebuild the face or react, so their saturation is unsure, and a real face may go on reacting.", "RPBE": 548.0}, {"member": "SiH3CH3", "note": "None up to 923 K in rev-vdW-DF2, r²SCAN+rVV10, optB88-vdW and RPBE. With shared crowding, 723 K. The cycles already deposit from 598 K in rev-vdW-DF2 (solid C), 473 K in r²SCAN+rVV10 (solid C) and 473 K in optB88-vdW (solid C), and only the favouring of that solid keeps this from counting. How much of it would form wasn't calculated. Any metal from the precursor by itself grows at this compound face's rates, though it would soon cover the face, so such growth may be false. The precursor's carbon has no sink in the model's main runs, so any that stays shuts the face, and limits the growth by assumption. A lack of deposition by the precursor alone, or a window's upper end, is therefore no sign that it's stable. In the other limit, if its carbon can also become graphite with no barrier, which may be too easy, the precursor alone first goes on depositing at 50 °C in rev-vdW-DF2. Only bare C atoms and chains become graphite, so any other fragments can jam the face, and delay that by over 100 K. At 200 to 225 °C in rev-vdW-DF2; 200 and 250 °C in r²SCAN+rVV10; 225 to 250 °C in optB88-vdW the cycles don't settle, but swing, and their mean is given. Such swings need the model's uniform layer, and may not be real. Near or below the simulated amounts of Ni*, DFT's layers rebuild the face or react, so their saturation is unsure, and a real face may go on reacting."}, {"member": "SiH3Cl", "note": "None up to 923 K in rev-vdW-DF2, r²SCAN+rVV10, optB88-vdW and RPBE. How much of it would form wasn't calculated. Any metal from the precursor by itself grows at this compound face's rates, though it would soon cover the face, so such growth may be false. The precursor's carbon has no sink in the model's main runs, so any that stays shuts the face, and limits the growth by assumption. A lack of deposition by the precursor alone, or a window's upper end, is therefore no sign that it's stable. In the other limit, if its carbon can also become graphite with no barrier, which may be too easy, the precursor alone first goes on depositing at 50 °C in rev-vdW-DF2. Only bare C atoms and chains become graphite, so any other fragments can jam the face, and delay that by over 100 K. NiCl2 leaves as fast as its vapour pressure in the model allows at 525 to 550 °C in r²SCAN+rVV10. That rate is an upper bound, and the pressure can be several powers of ten off, so any etching, onset or end of growth there is unsure. In rev-vdW-DF2 at 50 to 150 °C a dose converts or removes nearly all of the main solid in the one layer within reach, so with a deeper reach it might go on. Near or below the simulated amounts of Ni* and O*, DFT's layers rebuild the face or react, so their saturation is unsure, and a real face may go on reacting."}, {"member": "SiH3N(CH3)2", "note": "None up to 923 K in rev-vdW-DF2, r²SCAN+rVV10 and RPBE. Perhaps lower in optB88-vdW. Any metal from the precursor by itself grows at this compound face's rates, though it would soon cover the face, so such growth may be false. The precursor's carbon has no sink in the model's main runs, so any that stays shuts the face, and limits the growth by assumption. A lack of deposition by the precursor alone, or a window's upper end, is therefore no sign that it's stable. In the other limit, if its carbon can also become graphite with no barrier, which may be too easy, the precursor alone first goes on depositing at 50 °C in rev-vdW-DF2. Only bare C atoms and chains become graphite, so any other fragments can jam the face, and delay that by over 100 K. In rev-vdW-DF2 at 50 to 200 °C a dose converts or removes nearly all of the main solid in the one layer within reach, so with a deeper reach it might go on. Near or below the simulated amounts of Ni*, DFT's layers rebuild the face or react, so their saturation is unsure, and a real face may go on reacting."}, {"member": "SiH4", "note": "None up to 923 K in rev-vdW-DF2, r²SCAN+rVV10, optB88-vdW and RPBE. How much of it would form wasn't calculated. Any metal from the precursor by itself grows at this compound face's rates, though it would soon cover the face, so such growth may be false. The precursor's carbon has no sink in the model's main runs, so any that stays shuts the face, and limits the growth by assumption. A lack of deposition by the precursor alone, or a window's upper end, is therefore no sign that it's stable. In the other limit, if its carbon can also become graphite with no barrier, which may be too easy, the precursor alone first goes on depositing at 50 °C in rev-vdW-DF2. Only bare C atoms and chains become graphite, so any other fragments can jam the face, and delay that by over 100 K. In rev-vdW-DF2 at 50 to 175 °C a dose converts or removes nearly all of the main solid in the one layer within reach, so with a deeper reach it might go on. Near or below the simulated amounts of Ni* and O*, DFT's layers rebuild the face or react, so their saturation is unsure, and a real face may go on reacting."}, {"member": "SiH4 and then H2", "note": "None up to 923 K in rev-vdW-DF2, r²SCAN+rVV10, optB88-vdW and RPBE. How much of it would form wasn't calculated. Any metal from the precursor by itself grows at this compound face's rates, though it would soon cover the face, so such growth may be false. The precursor's carbon has no sink in the model's main runs, so any that stays shuts the face, and limits the growth by assumption. A lack of deposition by the precursor alone, or a window's upper end, is therefore no sign that it's stable. In the other limit, if its carbon can also become graphite with no barrier, which may be too easy, the precursor alone first goes on depositing at 50 °C in rev-vdW-DF2. Only bare C atoms and chains become graphite, so any other fragments can jam the face, and delay that by over 100 K. In rev-vdW-DF2 at 50 to 175 °C a dose converts or removes nearly all of the main solid in the one layer within reach, so with a deeper reach it might go on. Near or below the simulated amounts of Ni* and O*, DFT's layers rebuild the face or react, so their saturation is unsure, and a real face may go on reacting."}, {"member": "SiHCl3 and then H2", "note": "None up to 923 K in rev-vdW-DF2, r²SCAN+rVV10, optB88-vdW and RPBE. Any metal from the precursor by itself grows at this compound face's rates, though it would soon cover the face, so such growth may be false. The precursor's carbon has no sink in the model's main runs, so any that stays shuts the face, and limits the growth by assumption. A lack of deposition by the precursor alone, or a window's upper end, is therefore no sign that it's stable. In the other limit, if its carbon can also become graphite with no barrier, which may be too easy, the precursor alone first goes on depositing at 50 °C in rev-vdW-DF2. Only bare C atoms and chains become graphite, so any other fragments can jam the face, and delay that by over 100 K. NiCl2 leaves as fast as its vapour pressure in the model allows at 325 to 425 °C in r²SCAN+rVV10. That rate is an upper bound, and the pressure can be several powers of ten off, so any etching, onset or end of growth there is unsure. Near or below the simulated amounts of Ni*, DFT's layers rebuild the face or react, so their saturation is unsure, and a real face may go on reacting."}]}, {"quantity": "the width of the film's window of self-limited growth up to 400 °C, in K (25 for each temperature in it)", "methods_and_checks": ["Our own mean-field simulations of thermal ALD on one face of the film, every 25 °C from 50 to 650 °C, with rate constants from plane-wave DFT: rev-vdW-DF2's structures and vibrations, and each functional's single points. Doses are 10 Pa of the precursor for 2 s and 100 Pa of each co-reactant for 10 s. optB88-vdW is close kin to rev-vdW-DF2, and RPBE has no dispersion, which can give a molecule a false barrier to landing. The model has only the film's own surface and buries free carbon only where a quantity says so, so it can miss the decomposition that ends a real window. It assumes that by-products never return, so that an uphill cycle can run, that a dose of Si or B limits itself, and that just one layer of a compound film can react in a cycle, and mixes freely. It also assumes that H and a co-reactant's own species don't crowd the precursor's, though in DFT's layers they do. Many windows rest on that, so a note gives rev-vdW-DF2's value with shared crowding where it differs. Each cycle has its own list of steps, whose choice can change a carbon-bearing precursor's growth hundreds of times, and decide whether there is any. A full layer can jam, since a step's products need their whole size in it, which can give a false lack of growth. Growth can be very sensitive to those sizes: making one residue 7% smaller cut one cycle's a hundredfold, and giving fragments that differ only in H their own sizes, in place of one, moved some onsets by over 200 K, in several functionals alike. Growth counts as the film's where it's near its composition, the precursor doesn't go on depositing with its residues, and no one foreign solid stays favoured, with over one atom a nm² of its foreign elements on the face, through all the doses (in unlimited growth, the precursor's) of the last cycle, or of most of the last ones where they swing. One usually is after some dose, so a real film may be impure. Growth doesn't count as self-limited where a longer dose of the precursor, or of a co-reactant with Al or Zn, was found to raise the deposit steeply, to several layers. All four functionals put every checked deposition from a halide, a carbonyl or RuO4 too far uphill, by about half of its enthalpy's mean size, so a lack of growth, or etching, may be false even where they agree. This model missed our pass mark against published processes (70% of each outcome right, and temperatures within 50 K, better than guessing their median and 75% in order). So did an earlier version, whose cases guided its changes. It ran at its own doses, on flat faces, and is fitted to no case, but wasn't built blind to any. Growth counted, self-limited or not, at any temperature that the paper tried, unless one foreign solid stayed favoured. The figures are rev-vdW-DF2's. Its new cases are too few for a pass. Of 6 processes that grew the metal, it grew it in 3, but all of those are just old cases with one more dose. In 6 that grew an oxide or a nitride, it grew no metal, but nothing else either. For 7 precursors, its temperatures of decomposition were a mean 219 K from the published ones (42% of the absolute temperature; +162 K with its sign), or 120 K (23%; +40 K) if their carbon can become graphite, against 85 K for guessing their median. Many of the published ones are only upper bounds, and one is disputed. On the old cases, which are no test of the changes, it grew the metal in 19 of the 24 that did (RPBE in 4, and rev-vdW-DF2 in 2 if every adsorbate crowds every other), and wrongly in 3 of the 11 that didn't. It was off by 78 K (16%; +58 K) in 18 lowest reported temperatures of growth, against 47 K for guessing, and by 267 K (50%; +255 K) in 8 of decomposition, or 126 K (24%; +37 K) with graphite, against 86 K. Temperatures outside 50 to 650 °C count as those ends, and without graphite 9 of the 15 precursors didn't decompose below 650 °C. Most of the processes that grew the metal burn the ligands of Ru, Rh or Ir, and none confirms the model's growth from a chloride, or of a silicide or an aluminide. The model also missed our pass mark on published processes for Co, Cu, Ni, Pt, W and four nitrides, with no silicide or aluminide among them. They were listed beforehand, but the model was then changed after runs on closely related cycles, and a few weren't calculated. In rev-vdW-DF2 it grew the metal in 13 of 15 that did (7 if every adsorbate crowds every other, and 4 in RPBE), though two of those were only a Cu precursor's own decomposition. The count stayed at 13 until more of nitrogen's steps were added, which made it 14, but that came after these results had been seen, so the gain is no test. It grew the metal in just 2 of 12 more that had been set aside as poorer tests. It grew a conducting nitride in 2 of 10 that did, and only from 450 °C. Of 28 that gave an oxide, another nitride or nothing, it wrongly grew the conductor in 11 (4 with that crowding), and nothing in 14. With O₂ or O₃ as the only co-reactant, all 12 processes of Co, Cu, Ni and W really gave oxides, but it gave the metal in 7. It was off by a mean 122 K (23% of the absolute temperature; +89 K with its sign) in 11 lowest reported temperatures of growth, most of all on the nitrides, against 79 K for guessing their median. In 11 temperatures of decomposition, many only bounds and none on Cu or Ni, it was off by 264 K (51%; +264 K), or 135 K (26%; +84 K) with graphite, against 66 K. Those figures count as 650 °C the 2 that didn't grow below that, and the 7 that didn't decompose (1 with graphite)."], "members": [{"member": "Si2Cl6 and then H2", "note": "Any metal from the precursor by itself grows at this compound face's rates, though it would soon cover the face, so such growth may be false. The precursor's carbon has no sink in the model's main runs, so any that stays shuts the face, and limits the growth by assumption. A lack of deposition by the precursor alone, or a window's upper end, is therefore no sign that it's stable. In the other limit, if its carbon can also become graphite with no barrier, which may be too easy, the precursor alone first goes on depositing at 50 °C in rev-vdW-DF2. Only bare C atoms and chains become graphite, so any other fragments can jam the face, and delay that by over 100 K. At 325 °C in RPBE, where no growth is given, Ni starts to deposit within 200 more cycles, though perhaps not as the pure film. A functional was run so long at one temperature at most, so growth may start late at others too. Near or below the simulated amounts of Ni*, DFT's layers rebuild the face or react, so their saturation is unsure, and a real face may go on reacting.", "rev-vdW-DF2": 0.0, "r²SCAN+rVV10": 0.0, "optB88-vdW": 0.0, "RPBE": 0.0}, {"member": "Si2H6", "note": "With shared crowding, 25 K. Any metal from the precursor by itself grows at this compound face's rates, though it would soon cover the face, so such growth may be false. The precursor's carbon has no sink in the model's main runs, so any that stays shuts the face, and limits the growth by assumption. A lack of deposition by the precursor alone, or a window's upper end, is therefore no sign that it's stable. In the other limit, if its carbon can also become graphite with no barrier, which may be too easy, the precursor alone first goes on depositing at 50 °C in rev-vdW-DF2. Only bare C atoms and chains become graphite, so any other fragments can jam the face, and delay that by over 100 K. In rev-vdW-DF2 at 50 to 175 °C a dose converts or removes nearly all of the main solid in the one layer within reach, so with a deeper reach it might go on. Near or below the simulated amounts of Ni* and O*, DFT's layers rebuild the face or react, so their saturation is unsure, and a real face may go on reacting.", "rev-vdW-DF2": 0.0, "r²SCAN+rVV10": 0.0, "optB88-vdW": 0.0, "RPBE": 0.0}, {"member": "Si3H8", "note": "At 275 to 350 °C in RPBE the deposit's ratio of Si to Ni is over an eighth off 1, so some or all of it is another silicide or the metal, though it counts as NiSi. Any metal from the precursor by itself grows at this compound face's rates, though it would soon cover the face, so such growth may be false. The precursor's carbon has no sink in the model's main runs, so any that stays shuts the face, and limits the growth by assumption. A lack of deposition by the precursor alone, or a window's upper end, is therefore no sign that it's stable. In the other limit, if its carbon can also become graphite with no barrier, which may be too easy, the precursor alone first goes on depositing at 50 °C in rev-vdW-DF2. Only bare C atoms and chains become graphite, so any other fragments can jam the face, and delay that by over 100 K. In rev-vdW-DF2 at 50 to 175 °C a dose converts or removes nearly all of the main solid in the one layer within reach, so with a deeper reach it might go on. Near or below the simulated amounts of Ni* and O*, DFT's layers rebuild the face or react, so their saturation is unsure, and a real face may go on reacting.", "rev-vdW-DF2": 0.0, "r²SCAN+rVV10": 0.0, "optB88-vdW": 0.0, "RPBE": 0.0}, {"member": "SiCl4 and then H2", "note": "Any metal from the precursor by itself grows at this compound face's rates, though it would soon cover the face, so such growth may be false. The precursor's carbon has no sink in the model's main runs, so any that stays shuts the face, and limits the growth by assumption. A lack of deposition by the precursor alone, or a window's upper end, is therefore no sign that it's stable. In the other limit, if its carbon can also become graphite with no barrier, which may be too easy, the precursor alone first goes on depositing at 50 °C in rev-vdW-DF2. Only bare C atoms and chains become graphite, so any other fragments can jam the face, and delay that by over 100 K. At 325 °C in RPBE, where no growth is given, Ni starts to deposit within 200 more cycles, though perhaps not as the pure film. A functional was run so long at one temperature at most, so growth may start late at others too. Near or below the simulated amounts of Ni*, DFT's layers rebuild the face or react, so their saturation is unsure, and a real face may go on reacting.", "rev-vdW-DF2": 0.0, "r²SCAN+rVV10": 0.0, "optB88-vdW": 0.0, "RPBE": 0.0}, {"member": "SiH2Cl2", "note": "At 325 and 450 to 525 °C in RPBE the deposit's ratio of Si to Ni is over an eighth off 1, so some or all of it is another silicide or the metal, though it counts as NiSi. Any metal from the precursor by itself grows at this compound face's rates, though it would soon cover the face, so such growth may be false. The precursor's carbon has no sink in the model's main runs, so any that stays shuts the face, and limits the growth by assumption. A lack of deposition by the precursor alone, or a window's upper end, is therefore no sign that it's stable. In the other limit, if its carbon can also become graphite with no barrier, which may be too easy, the precursor alone first goes on depositing at 50 °C in rev-vdW-DF2. Only bare C atoms and chains become graphite, so any other fragments can jam the face, and delay that by over 100 K. NiCl2 leaves as fast as its vapour pressure in the model allows at 325 to 500 °C in r²SCAN+rVV10. That rate is an upper bound, and the pressure can be several powers of ten off, so any etching, onset or end of growth there is unsure. Near or below the simulated amounts of Ni*, DFT's layers rebuild the face or react, so their saturation is unsure, and a real face may go on reacting.", "rev-vdW-DF2": 0.0, "r²SCAN+rVV10": 0.0, "optB88-vdW": 0.0, "RPBE": 0.0}, {"member": "SiH2I2", "note": "At 425 °C in RPBE the deposit's ratio of Si to Ni is over an eighth off 1, so some or all of it is another silicide or the metal, though it counts as NiSi. Any metal from the precursor by itself grows at this compound face's rates, though it would soon cover the face, so such growth may be false. The precursor's carbon has no sink in the model's main runs, so any that stays shuts the face, and limits the growth by assumption. A lack of deposition by the precursor alone, or a window's upper end, is therefore no sign that it's stable. In the other limit, if its carbon can also become graphite with no barrier, which may be too easy, the precursor alone first goes on depositing at 50 °C in rev-vdW-DF2. Only bare C atoms and chains become graphite, so any other fragments can jam the face, and delay that by over 100 K. Near or below the simulated amounts of Ni*, DFT's layers rebuild the face or react, so their saturation is unsure, and a real face may go on reacting.", "rev-vdW-DF2": 0.0, "r²SCAN+rVV10": 0.0, "optB88-vdW": 0.0, "RPBE": 0.0}, {"member": "SiH3CH3", "note": "Any metal from the precursor by itself grows at this compound face's rates, though it would soon cover the face, so such growth may be false. The precursor's carbon has no sink in the model's main runs, so any that stays shuts the face, and limits the growth by assumption. A lack of deposition by the precursor alone, or a window's upper end, is therefore no sign that it's stable. In the other limit, if its carbon can also become graphite with no barrier, which may be too easy, the precursor alone first goes on depositing at 50 °C in rev-vdW-DF2. Only bare C atoms and chains become graphite, so any other fragments can jam the face, and delay that by over 100 K. At 200 to 225 °C in rev-vdW-DF2; 200 and 250 °C in r²SCAN+rVV10; 225 to 250 °C in optB88-vdW the cycles don't settle, but swing, and their mean is given. Such swings need the model's uniform layer, and may not be real. Near or below the simulated amounts of Ni*, DFT's layers rebuild the face or react, so their saturation is unsure, and a real face may go on reacting.", "rev-vdW-DF2": 0.0, "r²SCAN+rVV10": 0.0, "optB88-vdW": 0.0, "RPBE": 0.0}, {"member": "SiH3Cl", "note": "With shared crowding, 25 K. Any metal from the precursor by itself grows at this compound face's rates, though it would soon cover the face, so such growth may be false. The precursor's carbon has no sink in the model's main runs, so any that stays shuts the face, and limits the growth by assumption. A lack of deposition by the precursor alone, or a window's upper end, is therefore no sign that it's stable. In the other limit, if its carbon can also become graphite with no barrier, which may be too easy, the precursor alone first goes on depositing at 50 °C in rev-vdW-DF2. Only bare C atoms and chains become graphite, so any other fragments can jam the face, and delay that by over 100 K. NiCl2 leaves as fast as its vapour pressure in the model allows at 525 to 550 °C in r²SCAN+rVV10. That rate is an upper bound, and the pressure can be several powers of ten off, so any etching, onset or end of growth there is unsure. In rev-vdW-DF2 at 50 to 150 °C a dose converts or removes nearly all of the main solid in the one layer within reach, so with a deeper reach it might go on. Near or below the simulated amounts of Ni* and O*, DFT's layers rebuild the face or react, so their saturation is unsure, and a real face may go on reacting.", "rev-vdW-DF2": 0.0, "r²SCAN+rVV10": 0.0, "optB88-vdW": 0.0, "RPBE": 0.0}, {"member": "SiH3N(CH3)2", "note": "Any metal from the precursor by itself grows at this compound face's rates, though it would soon cover the face, so such growth may be false. The precursor's carbon has no sink in the model's main runs, so any that stays shuts the face, and limits the growth by assumption. A lack of deposition by the precursor alone, or a window's upper end, is therefore no sign that it's stable. In the other limit, if its carbon can also become graphite with no barrier, which may be too easy, the precursor alone first goes on depositing at 50 °C in rev-vdW-DF2. Only bare C atoms and chains become graphite, so any other fragments can jam the face, and delay that by over 100 K. In rev-vdW-DF2 at 50 to 200 °C a dose converts or removes nearly all of the main solid in the one layer within reach, so with a deeper reach it might go on. Near or below the simulated amounts of Ni*, DFT's layers rebuild the face or react, so their saturation is unsure, and a real face may go on reacting.", "rev-vdW-DF2": 0.0, "r²SCAN+rVV10": 0.0, "RPBE": 0.0}, {"member": "SiH4", "note": "Any metal from the precursor by itself grows at this compound face's rates, though it would soon cover the face, so such growth may be false. The precursor's carbon has no sink in the model's main runs, so any that stays shuts the face, and limits the growth by assumption. A lack of deposition by the precursor alone, or a window's upper end, is therefore no sign that it's stable. In the other limit, if its carbon can also become graphite with no barrier, which may be too easy, the precursor alone first goes on depositing at 50 °C in rev-vdW-DF2. Only bare C atoms and chains become graphite, so any other fragments can jam the face, and delay that by over 100 K. In rev-vdW-DF2 at 50 to 175 °C a dose converts or removes nearly all of the main solid in the one layer within reach, so with a deeper reach it might go on. Near or below the simulated amounts of Ni* and O*, DFT's layers rebuild the face or react, so their saturation is unsure, and a real face may go on reacting.", "rev-vdW-DF2": 0.0, "r²SCAN+rVV10": 0.0, "optB88-vdW": 0.0, "RPBE": 0.0}, {"member": "SiH4 and then H2", "note": "Any metal from the precursor by itself grows at this compound face's rates, though it would soon cover the face, so such growth may be false. The precursor's carbon has no sink in the model's main runs, so any that stays shuts the face, and limits the growth by assumption. A lack of deposition by the precursor alone, or a window's upper end, is therefore no sign that it's stable. In the other limit, if its carbon can also become graphite with no barrier, which may be too easy, the precursor alone first goes on depositing at 50 °C in rev-vdW-DF2. Only bare C atoms and chains become graphite, so any other fragments can jam the face, and delay that by over 100 K. In rev-vdW-DF2 at 50 to 175 °C a dose converts or removes nearly all of the main solid in the one layer within reach, so with a deeper reach it might go on. Near or below the simulated amounts of Ni* and O*, DFT's layers rebuild the face or react, so their saturation is unsure, and a real face may go on reacting.", "rev-vdW-DF2": 0.0, "r²SCAN+rVV10": 0.0, "optB88-vdW": 0.0, "RPBE": 0.0}, {"member": "SiHCl3 and then H2", "note": "Any metal from the precursor by itself grows at this compound face's rates, though it would soon cover the face, so such growth may be false. The precursor's carbon has no sink in the model's main runs, so any that stays shuts the face, and limits the growth by assumption. A lack of deposition by the precursor alone, or a window's upper end, is therefore no sign that it's stable. In the other limit, if its carbon can also become graphite with no barrier, which may be too easy, the precursor alone first goes on depositing at 50 °C in rev-vdW-DF2. Only bare C atoms and chains become graphite, so any other fragments can jam the face, and delay that by over 100 K. NiCl2 leaves as fast as its vapour pressure in the model allows at 325 to 425 °C in r²SCAN+rVV10. That rate is an upper bound, and the pressure can be several powers of ten off, so any etching, onset or end of growth there is unsure. Near or below the simulated amounts of Ni*, DFT's layers rebuild the face or react, so their saturation is unsure, and a real face may go on reacting.", "rev-vdW-DF2": 0.0, "r²SCAN+rVV10": 0.0, "optB88-vdW": 0.0, "RPBE": 0.0}]}]}